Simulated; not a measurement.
{"material": "I4/mcm W₅Si₃(101) on Pnna SnWO₄(010)", "family": "metals on semiconductors and insulators", "design": {"substrate": "SnWO4", "film": "W5Si3", "fit": 1}, "method": "One abrupt interface between two stoichiometric slabs in vacuum, at 0 K, with the film strained to the substrate. Indices are on the axes of each space group's standard setting. Each crystal was relaxed beforehand in r²SCAN+rVV10 in VASP. The learned potential PET-MAD ranked its faces and endings, and with D3 chose the arrangement, and but for magnetic metals and some other magnets set the film's thinning and inner displacements and each slab's far face, which DFT holds as they are. r²SCAN+rVV10 in our DFT code (PAW, 480 eV, dipole correction) relaxed up to 6 Å on each side of the interface, and the same atoms of each slab alone, for up to three pairs of endings. The values are those of the pair with the highest work of separation less the cost of its two cuts, which is the potential's less what the bare slabs gain in DFT. Band edges are those of the unstrained bulk crystals in HSE06, plus any spin–orbit shift from r²SCAN in VASP, lined up by the atoms' potentials in each slab's middle, and followed to the interface along any field there.", "check_against_measurements": {"summary": "The barriers were compared with published measurements on 249 pairs, whatever face was measured and with a pair's two barriers related by its measured gap, and were 0.45 eV off for electrons and 0.53 for holes (root mean square), with the largest misses on wide gaps. Their differences between two substrates under one metal beat predicting none, though for electrons only narrowly without the gaps of over 5 eV, but those between two metals on one substrate didn't: they were 0.44 eV off against 0.38, though 70% of those measured at 0.2 eV or more had the right sign. The works were compared with those of 62 pairs, mostly from liquid drops on ceramics or glass and then raised by 28% (the median by which the solid metals' calculated surface energies exceed their liquids' measured surface tensions), and were 0.76 J/m² too high on average, most of all on nitrides, SiC and diamond, and their differences were worse than predicting none (1.04 against 0.54 J/m²). The dipole is unchecked. Where two metals' barriers were calculated to differ by 0.65 eV or more, the measured difference was typically a third of that, so a ranking of metals is the calculation's, and may not hold in real contacts. The 25 electron barriers that were calculated at 0.6 eV or less, with 1.5 eV or more for holes, were 0.5 eV too low on average. About a fifth of the library was added after this comparison: most of its magnets, ordered alloys and semimetals, every crystal of over 24 atoms, and those with Pr, Nd or a noble gas. Eleven electron barriers with those metals, seven of them Cr's, were then 0.77 eV off, or 0.43 without Cr on BN, which was 2.2 eV too low. Three more were stopped unfinished.", "properties": {"electron barrier": {"bar": "missed, with an error in a change of substrate of 0.63 eV, against a bar of 0.40 and 1.31 for predicting no change", "least_change_taken_as_resolved": "0.65 eV"}, "hole barrier": {"bar": "missed, with an error in a change of substrate of 0.80 eV, against a bar of 0.40 and 1.71 for predicting no change", "least_change_taken_as_resolved": "0.8 eV"}}, "failed": {"a barrier's change between two metals on one substrate": "an error of 0.44 eV, against a bar of 0.40 and 0.38 for predicting no change", "work of separation": "an error in a change of 1.04 J/m², against a bar of 0.45 and 0.54 for predicting no change"}}, "known_limit": "Against measurements of liquid metals on crystals with a gap, this method's works of separation did worse than predicting no change. They are those of ideal, clean faces, and can be many times the measured ones, above all on diamond, SiC and nitrides.", "warnings": ["Nothing tests how far the two crystals would react in time, or whether this interface could be grown. Other faces, endings or oxygen contents can give very different values."], "caution": "Some of these results are doubtful; see the notes after them.", "substrate": {"formula": "SnWO4", "space_group": "Pnna", "lattice_lengths_A": [5.564, 11.667, 4.98], "face": "(010)", "cells_in_the_ending": 1, "outer_planes_before_relaxing": "Sn, O₂ at 1.2 Å, O₂ at 2.4 Å, W₂ at 2.9 Å (the cut goes through a plane of Sn₂, and leaves it partly filled, with Sn)", "on_the_relaxed_bare_face": "each element's outermost atom lies at a depth of 0.0 Å for Sn, 0.8 Å for O and 2.5 Å for W", "hse06_gap_eV": 1.78, "r2scan_rvv10_gap_without_spin_orbit_coupling_eV": 1.25, "spin_orbit_coupling_included": true, "bare_ionisation_energy_eV": 5.54, "bare_electron_affinity_eV": 3.77}, "film": {"formula": "W5Si3", "space_group": "I4/mcm", "lattice_lengths_A": [9.595, 9.595, 4.925], "face": "(101)", "cells_in_the_ending": 1, "outer_planes_before_relaxing": "W, W at 0.7 Å, WSi at 1.2 Å, W₂Si at 1.5 Å", "on_the_relaxed_bare_face": "each element's outermost atom lies at a depth of 0.0 Å for W and 0.5 Å for Si", "note": "The lattice lengths are the unstrained crystal's, and the bare levels the strained film's.", "bare_work_function_eV": 4.42}, "fit": "1 cell of W₅Si₃(101) on 2 of SnWO₄(010), with [1-1-1] along [101], in 55.4 Å² and 144 atoms; the film is strained by +3.8% and +3.2% in the plane and −2.3% along its normal", "values": {"electron_barrier_eV": 0.14, "hole_barrier_eV": 1.64, "work_of_separation_J_per_m2": 1.73, "shortest_distance_across_A": 1.92, "interface_dipole_eV": 0.51}, "standard_errors": {"electron_barrier_eV": 0.2, "hole_barrier_eV": 0.2, "interface_dipole_eV": 0.2}, "definitions": {"electron_barrier_eV": "The substrate's conduction edge less the Fermi level.", "hole_barrier_eV": "The Fermi level less the substrate's valence edge.", "work_of_separation_J_per_m2": "The energy to part the interface into two relaxed slabs, with the film still strained.", "shortest_distance_across_A": "The shortest distance between an atom of the substrate and one of the film.", "interface_dipole_eV": "How far joining raises the film's levels against the substrate's, from where a common vacuum level puts them.", "standard_errors": "Rough allowances for tied endings, a field in a slab, charge in r²SCAN's bands or a semimetal's gap on the k-mesh. They aren't statistical, and leave out the method's own error."}, "search": ["the learned potential PET-MAD, with D3's dispersion, relaxed 96 placings of 3 pairs of endings, and has a work of separation of 1.70 J/m² for this one", "SnWO₄ ends, before relaxing and in one cell of its face, in Sn, O₂ at 1.2 Å, O₂ at 2.4 Å, W₂ at 2.9 Å (the cut goes through a plane of Sn₂, and leaves it partly filled, with Sn)", "W₅Si₃ ends, before relaxing and in one cell of its face, in W, W at 0.7 Å, WSi at 1.2 Å, W₂Si at 1.5 Å"], "other_endings": ["in the same DFT with W₅Si₃ ending in W, WSi at 0.5 Å, W₂Si at 0.8 Å, Si at 1.1 Å, which ranks 0.31 J/m² behind: electron barrier 0.14 eV, hole barrier 1.63 eV, dipole +0.67 eV and work of separation 1.30 J/m², with a bare work function of 4.59 eV for W₅Si₃ and W–O nearest across (its joined cell's furthest atom, of Sn, moved 1.15 Å; less sure, for charge in r²SCAN's own bands)", "in the same DFT with W₅Si₃ ending in WSi, W₂Si at 0.4 Å, Si at 0.7 Å, W at 1.1 Å, which ranks 0.35 J/m² behind: electron barrier 0.07 eV, hole barrier 1.71 eV, dipole +0.72 eV and work of separation 1.41 J/m², with a bare work function of 4.55 eV for W₅Si₃ and Si–O nearest across (its joined cell's furthest atom, of Sn, moved 1.34 Å; less sure, for charge in r²SCAN's own bands and a rearranged joined cell)"], "bonding": "shortest distance across 1.92 Å (W–O, the film's atom first); contacts within 1.17 times their covalent radii and 0.7 Å of both atoms' shortest: W–O 5.4 per nm² at 1.92–2.18 Å, W–Sn 5.4 per nm² at 2.66–2.85 Å", "structure": {"cell_A": [[4.98, 5.564, 0.0], [-4.98, 5.564, 0.0], [0.0, 0.0, 50.4]], "symbols": "Sn O O O O W W O O O O Sn Sn O O O O W W O O O O Sn Sn O O O O W W O O O O Sn Sn O O O O W W O O O O Sn Sn O O O O W W O O O O Sn Sn O O O O W W O O O O Sn Sn O O O O W W O O O O Sn Sn O O O O W W O O O O Sn Si W W Si W Si W W Si W W Si W Si W W Si W W Si W Si W W Si W W Si W Si W W Si W W Si W Si W W Si W W Si W Si W W", "substrate_atoms": 96, "positions_from_the_learned_potential_A": [[-1.22, 9.47, 7.48], [0.46, 4.72, 8.38], [-0.6, 7.65, 8.33], [-2.66, 6.31, 9.46], [2.75, 3.66, 9.42], [-1.28, 7.29, 9.99], [1.23, 4.56, 10.04], [-0.17, 0.43, 10.57], [0.26, 8.75, 10.6], [1.99, 5.02, 11.73], [-2.0, 7.81, 11.66], [3.59, 4.17, 12.89], [-3.59, 6.95, 12.89], [-2.0, 6.12, 14.11], [2.0, 3.33, 14.11], [-0.0, 10.43, 15.25], [0.0, 2.08, 15.25], [1.24, 3.68, 15.81], [-1.24, 6.46, 15.81], [2.49, 4.86, 16.37], [-2.49, 7.65, 16.37], [-0.49, 6.12, 17.51], [0.49, 3.33, 17.51], [-1.1, 9.74, 18.73], [1.1, 1.39, 18.73], [0.49, 5.01, 19.94], [-0.49, 7.79, 19.94], [-2.49, 6.26, 21.09], [2.49, 3.48, 21.09], [-1.24, 7.45, 21.64], [1.24, 4.67, 21.64], [0.0, 0.7, 22.2], [-0.0, 9.05, 22.2], [2.0, 5.01, 23.34], [-2.0, 7.79, 23.34], [3.59, 4.17, 24.56], [-3.59, 6.95, 24.56], [-1.99, 6.12, 25.76], [2.08, 3.31, 25.85], [0.07, 10.67, 27.12], [-0.18, 2.32, 26.96], [1.34, 3.66, 27.56], [-1.15, 6.36, 27.42], [2.59, 4.88, 28.09], [-2.66, 7.47, 28.15], [-0.44, 6.36, 29.15], [0.57, 3.52, 29.22], [-3.31, 6.05, 29.64], [-1.22, 3.9, 7.48], [0.46, 10.29, 8.38], [-0.6, 2.09, 8.33], [2.32, 6.31, 9.46], [-2.23, 3.66, 9.42], [-1.28, 1.72, 9.99], [-3.75, 4.56, 10.04], [-0.17, 5.99, 10.57], [0.26, 3.18, 10.6], [-2.99, 5.02, 11.73], [-2.0, 2.25, 11.66], [-1.39, 4.17, 12.89], [1.39, 6.95, 12.89], [2.98, 6.12, 14.11], [-2.98, 3.33, 14.11], [-0.0, 4.86, 15.25], [0.0, 7.65, 15.25], [1.24, 9.24, 15.81], [3.73, 6.46, 15.81], [-2.49, 4.86, 16.37], [2.49, 7.65, 16.37], [-0.49, 0.55, 17.51], [0.49, 8.9, 17.51], [-1.1, 4.17, 18.73], [1.1, 6.95, 18.73], [0.49, 10.57, 19.94], [-0.49, 2.23, 19.94], [2.49, 6.26, 21.09], [-2.49, 3.48, 21.09], [-1.24, 1.89, 21.64], [-3.73, 4.67, 21.64], [0.0, 6.26, 22.2], [-0.0, 3.48, 22.2], [-2.98, 5.01, 23.34], [2.98, 7.79, 23.34], [-1.39, 4.17, 24.56], [1.39, 6.95, 24.56], [2.96, 6.22, 25.84], [-2.98, 3.43, 25.91], [0.14, 5.02, 26.96], [-0.17, 7.87, 26.98], [1.15, 9.15, 27.53], [3.78, 6.49, 27.5], [-2.45, 4.89, 28.16], [2.22, 7.55, 28.23], [-0.37, 1.07, 29.29], [0.36, 9.23, 29.37], [1.38, 6.63, 30.05], [-4.24, 5.97, 42.92], [3.21, 5.39, 42.56], [-2.49, 7.75, 42.7], [2.53, 7.95, 42.79], [-1.86, 5.04, 42.38], [0.78, 4.52, 42.45], [0.39, 9.26, 41.85], [-0.17, 2.34, 41.42], [-0.73, 7.06, 40.98], [1.81, 6.53, 40.68], [2.51, 3.5, 40.65], [-2.41, 3.47, 40.57], [-3.2, 6.09, 40.4], [4.25, 5.64, 40.24], [-0.21, 4.79, 39.87], [0.3, 9.04, 39.21], [0.86, 2.64, 38.82], [-1.67, 2.12, 38.57], [2.55, 4.68, 38.47], [-2.42, 4.67, 38.44], [-1.68, 7.25, 38.39], [0.88, 6.76, 38.12], [0.32, 0.38, 37.71], [-0.19, 4.62, 37.08], [-0.75, 9.37, 36.66], [1.8, 8.86, 36.43], [2.55, 5.86, 36.33], [-2.42, 5.86, 36.32], [1.81, 2.86, 36.23], [-0.75, 2.35, 36.0], [-0.18, 7.1, 35.59], [-4.67, 5.79, 34.92], [0.87, 4.96, 34.57], [-1.69, 4.43, 34.35], [2.55, 7.03, 34.15], [-2.42, 7.04, 34.19], [3.3, 3.99, 34.13], [0.89, 9.08, 33.9], [0.32, 2.69, 33.5], [-0.19, 7.0, 32.84], [4.19, 6.04, 32.37], [-3.2, 5.58, 32.27], [-2.37, 2.74, 31.97], [-2.35, 8.18, 31.87], [1.82, 5.01, 32.16], [-0.75, 4.69, 31.89], [0.09, 9.22, 31.28], [0.08, 2.56, 30.87]], "relaxed_positions_A": [[-1.22, 9.47, 7.48], [0.46, 4.72, 8.38], [-0.6, 7.65, 8.33], [-2.66, 6.31, 9.46], [2.75, 3.66, 9.42], [-1.28, 7.29, 9.99], [1.23, 4.56, 10.04], [-0.17, 0.43, 10.57], [0.26, 8.75, 10.6], [1.99, 5.02, 11.73], [-2.0, 7.81, 11.66], [3.59, 4.17, 12.89], [-3.59, 6.95, 12.89], [-2.0, 6.12, 14.11], [2.0, 3.33, 14.11], [-0.0, 10.43, 15.25], [0.0, 2.08, 15.25], [1.24, 3.68, 15.81], [-1.24, 6.46, 15.81], [2.49, 4.86, 16.37], [-2.49, 7.65, 16.37], [-0.49, 6.12, 17.51], [0.49, 3.33, 17.51], [-1.1, 9.74, 18.73], [1.1, 1.39, 18.73], [0.49, 5.01, 19.94], [-0.49, 7.79, 19.94], [-2.49, 6.26, 21.09], [2.49, 3.48, 21.09], [-1.24, 7.45, 21.64], [1.24, 4.67, 21.64], [0.0, 0.7, 22.2], [-0.0, 9.05, 22.2], [2.0, 5.01, 23.34], [-2.0, 7.79, 23.34], [3.59, 4.17, 24.56], [-3.59, 6.95, 24.56], [-1.99, 6.09, 25.73], [2.09, 3.26, 25.81], [0.06, 10.58, 27.05], [-0.15, 2.23, 26.89], [1.31, 3.59, 27.53], [-1.15, 6.26, 27.4], [2.55, 4.86, 28.11], [-2.66, 7.43, 28.13], [-0.42, 6.32, 29.12], [0.49, 3.45, 29.17], [-3.27, 6.0, 29.59], [-1.22, 3.9, 7.48], [0.46, 10.29, 8.38], [-0.6, 2.09, 8.33], [2.32, 6.31, 9.46], [-2.23, 3.66, 9.42], [-1.28, 1.72, 9.99], [-3.75, 4.56, 10.04], [-0.17, 5.99, 10.57], [0.26, 3.18, 10.6], [-2.99, 5.02, 11.73], [-2.0, 2.25, 11.66], [-1.39, 4.17, 12.89], [1.39, 6.95, 12.89], [2.98, 6.12, 14.11], [-2.98, 3.33, 14.11], [-0.0, 4.86, 15.25], [0.0, 7.65, 15.25], [1.24, 9.24, 15.81], [3.73, 6.46, 15.81], [-2.49, 4.86, 16.37], [2.49, 7.65, 16.37], [-0.49, 0.55, 17.51], [0.49, 8.9, 17.51], [-1.1, 4.17, 18.73], [1.1, 6.95, 18.73], [0.49, 10.57, 19.94], [-0.49, 2.23, 19.94], [2.49, 6.26, 21.09], [-2.49, 3.48, 21.09], [-1.24, 1.89, 21.64], [-3.73, 4.67, 21.64], [0.0, 6.26, 22.2], [-0.0, 3.48, 22.2], [-2.98, 5.01, 23.34], [2.98, 7.79, 23.34], [-1.39, 4.17, 24.56], [1.39, 6.95, 24.56], [2.96, 6.16, 25.79], [-2.98, 3.39, 25.83], [0.14, 4.93, 26.89], [-0.11, 7.77, 26.92], [1.17, 9.03, 27.49], [3.82, 6.38, 27.44], [-2.44, 4.8, 28.12], [2.28, 7.51, 28.19], [-0.35, 0.99, 29.25], [0.39, 9.15, 29.3], [1.48, 6.45, 29.9], [-4.32, 5.87, 42.89], [3.13, 5.3, 42.53], [-2.57, 7.65, 42.66], [2.45, 7.86, 42.76], [-1.94, 4.94, 42.34], [0.7, 4.42, 42.41], [0.31, 9.16, 41.82], [-0.25, 2.24, 41.38], [-0.81, 6.97, 40.94], [1.73, 6.43, 40.64], [2.43, 3.41, 40.62], [-2.49, 3.38, 40.53], [-3.28, 6.0, 40.36], [4.17, 5.54, 40.21], [-0.29, 4.69, 39.84], [0.22, 8.95, 39.18], [0.78, 2.54, 38.78], [-1.75, 2.02, 38.54], [2.47, 4.58, 38.44], [-2.5, 4.58, 38.41], [-1.76, 7.16, 38.35], [0.8, 6.66, 38.09], [0.24, 0.28, 37.68], [-0.27, 4.53, 37.05], [-0.83, 9.27, 36.63], [1.72, 8.76, 36.4], [2.47, 5.76, 36.29], [-2.5, 5.77, 36.29], [1.71, 2.75, 36.19], [-0.82, 2.23, 35.96], [-0.26, 7.01, 35.62], [-4.75, 5.65, 34.86], [0.79, 4.91, 34.5], [-1.74, 4.37, 34.32], [2.47, 6.98, 34.1], [-2.51, 6.97, 34.12], [3.26, 3.91, 34.1], [0.84, 9.0, 33.77], [0.21, 2.61, 33.49], [-0.28, 6.93, 32.82], [4.1, 5.97, 32.29], [-3.31, 5.5, 32.2], [-2.4, 2.64, 31.86], [-2.44, 8.13, 31.84], [1.75, 4.96, 32.12], [-0.82, 4.65, 31.83], [0.05, 9.15, 31.2], [-0.02, 2.48, 30.81]], "largest_force_eV_per_A": 0.057}, "notes_on_the_results": {"warnings": ["SnWO₄'s bare levels, and so the dipole, are those of its partly filled plane, and may be far from a real surface's. So may the line-up, where the crystals hardly bond.", "The Fermi level has reached r²SCAN's own conduction band, whose carriers hold it back, so the barriers are less sure. The edges are read just behind the relaxed atoms.", "The joined cell has rearranged, moving an atom of Sn in SnWO₄ by 1.4 Å, and another search could end elsewhere."]}, "run_times": ["structure search with the learned potential PET-MAD and D3 (144 atoms): 596 s on 16 vCPUs (AMD EPYC).", "r²SCAN+rVV10 potentials and edges of a bulk crystal in our DFT code (24 atoms): 9 s on 16 vCPUs (AMD EPYC).", "HSE06 band edges of a bulk crystal in our DFT code (24 atoms): 11 s on 60 vCPUs (AMD EPYC).", "r²SCAN+rVV10 relaxation of a slab in our DFT code, 7 runs (48 to 144 atoms): 50 to 930 s each on 16 vCPUs (AMD EPYC, Intel Xeon).", "r²SCAN+rVV10 single point of a slab in our DFT code, 7 runs (48 to 144 atoms): 32 to 308 s each on 16 vCPUs (AMD EPYC)."]}